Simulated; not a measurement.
{"series": "On NiCl₂(10-14), one Ni atom takes one PEt₃ after another", "what_changes": "their number", "about": "These values are gathered from the members' own records, and the series may have further members that aren't given here. A pair of members is compared in the methods that have both. The methods disagree on it if two put it in opposite orders, each by more than any stated margin, and it's otherwise too close to tell if one is within that margin. Signs are counted likewise. A percentage is null where the mean size is within the margin. Agreement between methods doesn't show that they're right.", "quantities": [{"quantity": "the energy to take up the last ligand, in eV", "methods_and_checks": ["A model of a step in thermal atomic layer etching. Materials and reagents are varied systematically, so this pair needn't be a known or workable etch. Each value is the energy of its equation's right side less the left, so a large positive one is a very unfavourable step. What isn't in square brackets is a gas. Each gas is the one written molecule, though some would condense or form dimers, as those of Al and Ga do strongly. Plane-wave PAW DFT, with no zero-point terms. Learned potentials proposed the structures, r²SCAN+rVV10 converged them, and any other method is a single point on those. RPBE has no dispersion term, so can put a state that dispersion binds, as it does a large adsorbed molecule, far too high. This sort of step hasn't been checked against measurements on surfaces. With two or more ligands on the atom, one search alone can miss a far lower form. "], "members": [{"member": "1", "note": "[surface] + PEt₃ → [Ni with 1 PEt₃]. PEt₃ is triethylphosphine. rev-vdW-DF2 is less sure here. Its own record lists a doubt.", "r²SCAN+rVV10": -1.84, "HSE06-D3(BJ)": -1.8, "rev-vdW-DF2": -1.78, "RPBE": -0.65}, {"member": "2", "note": "[Ni with 1 PEt₃] + PEt₃ → [Ni with 2 PEt₃]. In r²SCAN+rVV10 another spin of the surface lies within 0.3 eV, which the other methods didn't calculate and may prefer. With 2 PEt₃, the Ni atom has moved 2.9 Å from its site, and is already partly removed. The Ni ion's spin changes, on which methods differ much. PEt₃ is triethylphosphine. HSE06-D3(BJ) and rev-vdW-DF2 are less sure here.", "r²SCAN+rVV10": -0.29, "HSE06-D3(BJ)": -0.01}]}, {"quantity": "the energy for the atom to leave with its ligands, in eV", "methods_and_checks": ["A model of a step in thermal atomic layer etching. Materials and reagents are varied systematically, so this pair needn't be a known or workable etch. Each value is the energy of its equation's right side less the left, so a large positive one is a very unfavourable step. What isn't in square brackets is a gas. Each gas is the one written molecule, though some would condense or form dimers, as those of Al and Ga do strongly. Plane-wave PAW DFT, with no zero-point terms. Learned potentials proposed the structures, r²SCAN+rVV10 converged them, and any other method is a single point on those. RPBE has no dispersion term, so can put a state that dispersion binds, as it does a large adsorbed molecule, far too high. This sort of step hasn't been checked against measurements on surfaces. With two or more ligands on the atom, one search alone can miss a far lower form. "], "members": [{"member": "1", "note": "[Ni with 1 PEt₃] → [vacancy] + NiCl₂(PEt₃). In r²SCAN+rVV10 another spin of NiCl₂(PEt₃) lies within 0.3 eV, which the other methods didn't calculate and may prefer. The Ni ion's spin changes, on which methods differ much. rev-vdW-DF2 is less sure here. Its own record lists a doubt.", "r²SCAN+rVV10": 3.43, "HSE06-D3(BJ)": 3.57, "rev-vdW-DF2": 2.48}, {"member": "2", "note": "[Ni with 2 PEt₃] → [vacancy] + NiCl₂(PEt₃)₂. In r²SCAN+rVV10 another spin of the surface lies within 0.3 eV, which the other methods didn't calculate and may prefer. With 2 PEt₃, the Ni atom has moved 2.9 Å from its site, and is already partly removed. In r²SCAN+rVV10 another spin of NiCl₂(PEt₃)₂ lies within 0.3 eV, which the other methods didn't calculate and may prefer. HSE06-D3(BJ) and rev-vdW-DF2 are less sure here.", "r²SCAN+rVV10": 2.02, "HSE06-D3(BJ)": 1.91, "rev-vdW-DF2": 1.73}]}, {"quantity": "the energy of the whole removal from this site, in eV", "methods_and_checks": ["A model of a step in thermal atomic layer etching. Materials and reagents are varied systematically, so this pair needn't be a known or workable etch. Each value is the energy of its equation's right side less the left, so a large positive one is a very unfavourable step. What isn't in square brackets is a gas. Each gas is the one written molecule, though some would condense or form dimers, as those of Al and Ga do strongly. Plane-wave PAW DFT, with no zero-point terms. Learned potentials proposed the structures, r²SCAN+rVV10 converged them, and any other method is a single point on those. RPBE has no dispersion term, so can put a state that dispersion binds, as it does a large adsorbed molecule, far too high. This sort of step hasn't been checked against measurements on surfaces. With two or more ligands on the atom, one search alone can miss a far lower form. "], "members": [{"member": "1", "note": "[surface] + PEt₃ → [vacancy] + NiCl₂(PEt₃). In r²SCAN+rVV10 another spin of NiCl₂(PEt₃) lies within 0.3 eV, which the other methods didn't calculate and may prefer. The Ni ion's spin changes, on which methods differ much. rev-vdW-DF2 is less sure here. Its own record lists a doubt.", "r²SCAN+rVV10": 1.58, "HSE06-D3(BJ)": 1.77, "rev-vdW-DF2": 0.7, "RPBE": -0.01, "ωB97M-V": 2.02}, {"member": "2", "note": "[surface] + 2 PEt₃ → [vacancy] + NiCl₂(PEt₃)₂. In r²SCAN+rVV10 another spin of NiCl₂(PEt₃)₂ lies within 0.3 eV, which the other methods didn't calculate and may prefer. The Ni ion's spin changes, on which methods differ much. rev-vdW-DF2 is less sure here.", "r²SCAN+rVV10": -0.11, "HSE06-D3(BJ)": 0.09, "rev-vdW-DF2": -0.87, "RPBE": -0.92, "ωB97M-V": 0.36}], "agreement": {"margin": 0.03, "all methods but RPBE": {"on_each_member's_sign": {"agree": 1, "disagree": 1}, "on_each_pair's_order": {"agree": 1, "disagree": 0}}, "all methods": {"on_each_member's_sign": {"agree": 0, "disagree": 1, "too_close_to_tell": 1}, "on_each_pair's_order": {"agree": 1, "disagree": 0}}, "HSE06-D3(BJ) against r²SCAN+rVV10": {"on_each_member's_sign": {"agree": 1, "disagree": 1}, "on_each_pair's_order": {"agree": 1, "disagree": 0}, "mean_difference": 0.195, "mean_absolute_difference_as_percent_of_the_mean_size": 23.1, "mean_absolute_difference_in_changes_between_members_as_percent_of_their_mean_size": 0.6}, "rev-vdW-DF2 against r²SCAN+rVV10": {"on_each_member's_sign": {"agree": 2, "disagree": 0}, "on_each_pair's_order": {"agree": 1, "disagree": 0}, "mean_absolute_difference_as_percent_of_the_mean_size": 97.0, "mean_absolute_difference_in_changes_between_members_as_percent_of_their_mean_size": 7.1}, "ωB97M-V against r²SCAN+rVV10": {"on_each_member's_sign": {"agree": 1, "disagree": 1}, "on_each_pair's_order": {"agree": 1, "disagree": 0}, "mean_difference": 0.455, "mean_absolute_difference_as_percent_of_the_mean_size": 53.8, "mean_absolute_difference_in_changes_between_members_as_percent_of_their_mean_size": 1.8}, "RPBE against r²SCAN+rVV10": {"on_each_member's_sign": {"agree": 1, "disagree": 0, "too_close_to_tell": 1}, "on_each_pair's_order": {"agree": 1, "disagree": 0}, "mean_difference": -1.2, "mean_absolute_difference_as_percent_of_the_mean_size": 142.0, "mean_absolute_difference_in_changes_between_members_as_percent_of_their_mean_size": 46.2}}}, {"quantity": "the energy of the whole removal from the bulk crystal, in eV", "methods_and_checks": ["A model of a step in thermal atomic layer etching. Materials and reagents are varied systematically, so this pair needn't be a known or workable etch. Each value is the energy of its equation's right side less the left, so a large positive one is a very unfavourable step. What isn't in square brackets is a gas. Each gas is the one written molecule, though some would condense or form dimers, as those of Al and Ga do strongly. Plane-wave PAW DFT, with no zero-point terms. Learned potentials proposed the structures, r²SCAN+rVV10 converged them, and any other method is a single point on those. RPBE has no dispersion term, so can put a state that dispersion binds, as it does a large adsorbed molecule, far too high. This sort of step hasn't been checked against measurements on surfaces. With two or more ligands on the atom, one search alone can miss a far lower form. "], "members": [{"member": "1", "note": "[Ni's share of the crystal] + PEt₃ → NiCl₂(PEt₃). In r²SCAN+rVV10 another spin of NiCl₂(PEt₃) lies within 0.3 eV, which the other methods didn't calculate and may prefer. The Ni ion's spin changes, on which methods differ much. Its own record lists a doubt.", "r²SCAN+rVV10": 0.77, "HSE06-D3(BJ)": 1.02, "rev-vdW-DF2": -0.02, "RPBE": -0.52, "ωB97M-V": 1.17}, {"member": "2", "note": "[Ni's share of the crystal] + 2 PEt₃ → NiCl₂(PEt₃)₂. In r²SCAN+rVV10 another spin of NiCl₂(PEt₃)₂ lies within 0.3 eV, which the other methods didn't calculate and may prefer. The Ni ion's spin changes, on which methods differ much.", "r²SCAN+rVV10": -0.92, "HSE06-D3(BJ)": -0.65, "rev-vdW-DF2": -1.59, "RPBE": -1.42, "ωB97M-V": -0.49}], "agreement": {"margin": 0.03, "all methods but RPBE": {"on_each_member's_sign": {"agree": 1, "disagree": 0, "too_close_to_tell": 1}, "on_each_pair's_order": {"agree": 1, "disagree": 0}}, "all methods": {"on_each_member's_sign": {"agree": 1, "disagree": 1}, "on_each_pair's_order": {"agree": 1, "disagree": 0}}, "HSE06-D3(BJ) against r²SCAN+rVV10": {"on_each_member's_sign": {"agree": 2, "disagree": 0}, "on_each_pair's_order": {"agree": 1, "disagree": 0}, "mean_difference": 0.26, "mean_absolute_difference_as_percent_of_the_mean_size": 30.8, "mean_absolute_difference_in_changes_between_members_as_percent_of_their_mean_size": 1.2}, "rev-vdW-DF2 against r²SCAN+rVV10": {"on_each_member's_sign": {"agree": 1, "disagree": 0, "too_close_to_tell": 1}, "on_each_pair's_order": {"agree": 1, "disagree": 0}, "mean_difference": -0.73, "mean_absolute_difference_as_percent_of_the_mean_size": 86.4, "mean_absolute_difference_in_changes_between_members_as_percent_of_their_mean_size": 7.1}, "ωB97M-V against r²SCAN+rVV10": {"on_each_member's_sign": {"agree": 2, "disagree": 0}, "on_each_pair's_order": {"agree": 1, "disagree": 0}, "mean_difference": 0.415, "mean_absolute_difference_as_percent_of_the_mean_size": 49.1, "mean_absolute_difference_in_changes_between_members_as_percent_of_their_mean_size": 1.8}, "RPBE against r²SCAN+rVV10": {"on_each_member's_sign": {"agree": 1, "disagree": 1}, "on_each_pair's_order": {"agree": 1, "disagree": 0}, "mean_difference": -0.895, "mean_absolute_difference_as_percent_of_the_mean_size": 105.9, "mean_absolute_difference_in_changes_between_members_as_percent_of_their_mean_size": 46.7}}}]}